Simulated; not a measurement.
{"material": "C2/m Sc₂Si₂O₇(110) on Pnma MoO₃(100)", "family": "junctions of semiconductors and insulators", "design": {"substrate": "MoO3", "film": "Sc2Si2O7", "fit": 1}, "method": "One abrupt interface between two stoichiometric slabs in vacuum, at 0 K, with the film strained to the substrate. Indices are on the axes of each space group's standard setting. Each crystal was relaxed beforehand in r²SCAN+rVV10 in VASP. The learned potential PET-MAD ranked its faces and endings, and with D3 chose the arrangement, and but for magnetic metals and some other magnets set the film's thinning and inner displacements and each slab's far face, which DFT holds as they are. r²SCAN+rVV10 in our DFT code (PAW, 480 eV, dipole correction) relaxed up to 6 Å on each side of the interface, and the same atoms of each slab alone, for up to three pairs of endings. The values are those of the pair with the highest work of separation less the cost of its two cuts, which is the potential's less what the bare slabs gain in DFT. Band edges are those of the unstrained bulk crystals in HSE06, plus any spin–orbit shift from r²SCAN in VASP, lined up by the atoms' potentials in each slab's middle, and followed to the interface along any field there.", "check_against_measurements": {"summary": "The valence offsets were compared with published measurements on 103 pairs, whatever face was measured, and the conduction offsets on 40, many of them derived from measured gaps. They were 0.91 and 0.93 eV off (root mean square). Half of the valence offsets were within 0.38 eV, but 19 missed by over 1 eV, and the worst by 3.9 eV. Sorted afterwards, those with a face that is said to be made neutral by a partly filled plane, or with a warning of a field, did no better than predicting no change, and those with a gap of over 6 eV were about 1.2 eV off. The work and the dipole are unchecked. About a fifth of the library was added after this comparison: most of its magnets, ordered alloys and semimetals, every crystal of over 24 atoms, and those with Pr, Nd or a noble gas.", "properties": {"valence offset": {"bar": "missed, with a mean error in a change of 0.92 eV, against a bar of 0.35 and 1.76 for predicting no change", "least_change_taken_as_resolved": "0.95 eV"}, "conduction offset": {"bar": "missed, with a mean error in a change of 0.70 eV, against a bar of 0.35 and 1.42 for predicting no change", "least_change_taken_as_resolved": "0.95 eV"}}}, "warnings": ["Nothing tests how far the two crystals would react in time, or whether this interface could be grown. Other faces, endings or oxygen contents can give very different values."], "substrate": {"formula": "MoO3", "space_group": "Pnma", "lattice_lengths_A": [13.616, 3.687, 3.901], "face": "(100)", "cells_in_the_ending": 1, "outer_planes_before_relaxing": "O, MoO at 1.8 Å, O at 2.2 Å", "on_the_relaxed_bare_face": "each element's outermost atom lies at a depth of 0.0 Å for O and 1.7 Å for Mo", "hse06_gap_eV": 3.2, "r2scan_rvv10_gap_without_spin_orbit_coupling_eV": 2.25, "spin_orbit_coupling_included": true, "bare_ionisation_energy_eV": 9.53, "bare_electron_affinity_eV": 6.33}, "film": {"formula": "Sc2Si2O7", "space_group": "C2/m", "lattice_lengths_A": [6.513, 8.496, 4.681], "face": "(110)", "cells_in_the_ending": 1, "outer_planes_before_relaxing": "O₂, Sc at 0.4 Å, Si at 0.9 Å, O at 1.6 Å", "on_the_relaxed_bare_face": "each element's outermost atom lies at a depth of 0.0 Å for O, 0.7 Å for Sc and 0.9 Å for Si", "note": "The lattice lengths are the unstrained crystal's, and the bare levels the strained film's.", "hse06_gap_eV": 6.39, "r2scan_rvv10_gap_without_spin_orbit_coupling_eV": 4.94, "spin_orbit_coupling_included": false, "bare_ionisation_energy_eV": 8.75, "bare_electron_affinity_eV": 2.37}, "fit": "3 cells of Sc₂Si₂O₇(110) on 5 of MoO₃(100), with [1-10] along [011], in 71.9 Å² and 252 atoms; the film is strained by +0.3% and −3.7% in the plane and +1.7% along its normal", "values": {"valence_offset_eV": 1.34, "conduction_offset_eV": 4.52, "work_of_separation_J_per_m2": 0.32, "shortest_distance_across_A": 2.41, "interface_dipole_eV": 0.56, "alignment": "staggered (type II), with the lower conduction edge in MoO₃ and the higher valence edge in Sc₂Si₂O₇"}, "standard_errors": {}, "definitions": {"valence_offset_eV": "The film's valence edge less the substrate's.", "conduction_offset_eV": "The film's conduction edge less the substrate's.", "work_of_separation_J_per_m2": "The energy to part the interface into two relaxed slabs, with the film still strained.", "shortest_distance_across_A": "The shortest distance between an atom of the substrate and one of the film.", "interface_dipole_eV": "How far joining raises the film's levels against the substrate's, from where a common vacuum level puts them."}, "search": ["the learned potential PET-MAD, with D3's dispersion, relaxed 32 placings, and has a work of separation of 0.39 J/m² for this one", "MoO₃ ends, before relaxing and in one cell of its face, in O, MoO at 1.8 Å, O at 2.2 Å", "Sc₂Si₂O₇ ends, before relaxing and in one cell of its face, in O₂, Sc at 0.4 Å, Si at 0.9 Å, O at 1.6 Å"], "other_endings": [], "bonding": "shortest distance across 2.41 Å (Sc–O, the film's atom first); contacts within 1.17 times their covalent radii and 0.7 Å of both atoms' shortest: Sc–O 2.8 per nm² at 2.41–2.59 Å", "structure": {"cell_A": [[3.687, 3.901, 0.0], [-11.061, 7.803, 0.0], [0.0, 0.0, 56.0]], "symbols": "O Mo O O O O Mo O O Mo O O O O Mo O O Mo O O O O Mo O O Mo O O O O Mo O O Mo O O O O Mo O O Mo O O O O Mo O O Mo O O O O Mo O O Mo O O O O Mo O O Mo O O O O Mo O O Mo O O O O Mo O O Mo O O O O Mo O O Mo O O O O Mo O O Mo O O O O Mo O O Mo O O O O Mo O O Mo O O O O Mo O O O Sc Si O O O Si Sc O O O O Sc Si O O O Si Sc O O O O Sc Si O O O Si Sc O O O O Sc Si O O O Si Sc O O O O Sc Si O O O Si Sc O O O O Sc Si O O O Si Sc O O O O Sc Si O O O Si Sc O O O O Sc Si O O O Si Sc O O O O Sc Si O O O Si Sc O O O O Sc Si O O O Si Sc O O O O Sc Si O O O Si Sc O O O O Sc Si O O O Si Sc O O", "substrate_atoms": 120, "positions_from_the_learned_potential_A": [[-6.45, 7.92, 7.4], [-6.45, 8.09, 9.05], [-6.46, 9.82, 9.27], [-4.61, 7.79, 9.59], [-10.14, 7.8, 11.43], [-4.61, 9.68, 11.73], [-8.3, 7.51, 11.96], [-8.3, 7.67, 13.62], [-6.45, 9.62, 14.22], [-6.45, 9.45, 15.88], [-10.14, 7.72, 16.11], [-4.61, 9.75, 16.41], [-6.45, 9.75, 18.23], [-4.61, 7.89, 18.54], [-8.3, 6.15, 18.76], [-8.3, 5.99, 20.43], [-6.45, 7.94, 21.03], [-6.43, 8.06, 22.69], [-6.39, 9.78, 22.95], [-4.58, 7.75, 23.3], [-10.14, 7.8, 25.14], [-4.58, 9.71, 25.36], [-8.3, 7.51, 25.69], [-8.48, 7.64, 27.35], [-2.77, 4.01, 7.4], [-2.77, 4.18, 9.05], [-2.77, 5.92, 9.27], [-0.93, 3.89, 9.59], [-2.77, 7.8, 11.43], [-0.93, 5.78, 11.73], [-4.61, 3.61, 11.96], [-4.61, 3.77, 13.62], [-2.77, 5.72, 14.22], [-2.77, 5.55, 15.88], [-2.77, 7.72, 16.11], [-0.92, 5.85, 16.41], [-2.77, 5.85, 18.23], [-0.92, 3.98, 18.54], [-0.92, 6.15, 18.76], [-0.92, 5.99, 20.43], [-2.77, 4.04, 21.03], [-2.77, 4.18, 22.68], [-2.76, 5.91, 22.94], [-0.93, 3.86, 23.19], [-2.72, 7.78, 25.26], [-0.94, 5.69, 25.35], [-4.58, 3.49, 25.7], [-4.36, 3.4, 27.37], [-2.77, 7.92, 7.4], [-2.77, 8.09, 9.05], [-6.46, 5.92, 9.27], [-4.61, 3.89, 9.59], [-6.46, 7.8, 11.43], [-4.61, 5.78, 11.73], [-4.61, 7.51, 11.96], [-4.61, 7.67, 13.62], [-6.45, 5.72, 14.22], [-6.45, 5.55, 15.88], [-6.45, 7.72, 16.11], [-4.61, 5.85, 16.41], [-6.45, 5.85, 18.23], [-4.61, 3.98, 18.54], [-4.61, 6.15, 18.76], [-4.61, 5.99, 20.43], [-2.77, 7.94, 21.03], [-2.77, 8.08, 22.69], [-6.47, 5.91, 22.95], [-4.62, 3.9, 23.26], [-6.44, 7.8, 25.2], [-4.6, 5.79, 25.78], [-4.6, 7.54, 25.75], [-4.61, 8.01, 27.36], [-10.14, 7.92, 7.4], [-10.14, 8.09, 9.05], [0.92, 2.02, 9.27], [-8.3, 7.79, 9.59], [0.92, 3.9, 11.43], [-8.3, 9.68, 11.73], [2.76, 3.61, 11.96], [2.77, 3.77, 13.62], [0.92, 1.82, 14.22], [0.92, 1.65, 15.88], [0.92, 3.82, 16.11], [-8.3, 9.75, 16.41], [0.92, 1.95, 18.23], [-8.3, 7.89, 18.54], [-8.3, 10.05, 18.76], [-8.3, 9.89, 20.43], [-10.14, 7.94, 21.03], [-10.14, 8.08, 22.68], [0.91, 2.01, 22.94], [-8.29, 7.81, 23.2], [0.93, 3.85, 25.25], [-8.28, 9.69, 25.5], [2.79, 3.61, 25.69], [2.98, 3.82, 27.36], [0.92, 4.01, 7.4], [0.92, 4.18, 9.05], [-2.77, 2.02, 9.27], [2.76, 3.89, 9.59], [-2.77, 3.9, 11.43], [-0.93, 1.88, 11.73], [-0.92, 3.61, 11.96], [-0.92, 3.77, 13.62], [0.92, 5.72, 14.22], [0.92, 5.55, 15.88], [-2.77, 3.82, 16.11], [-0.92, 1.95, 16.41], [-2.77, 1.95, 18.23], [2.77, 3.98, 18.54], [-0.92, 2.25, 18.76], [-0.92, 2.08, 20.43], [0.92, 4.04, 21.03], [0.92, 4.16, 22.68], [-2.77, 1.99, 22.95], [2.77, 3.85, 23.26], [-2.79, 3.87, 25.15], [-0.92, 1.82, 25.37], [-0.94, 3.54, 25.69], [-1.11, 3.59, 27.34], [-0.1, 2.8, 48.36], [-0.13, 6.5, 48.6], [0.28, 4.69, 47.89], [-0.23, 1.33, 47.7], [2.02, 5.04, 46.89], [0.9, 1.24, 46.51], [-0.4, 4.81, 46.01], [-1.8, 4.32, 45.34], [1.43, 5.03, 44.87], [1.25, 2.97, 44.52], [-1.64, 3.04, 44.37], [-0.73, 0.95, 43.34], [0.01, 4.9, 43.34], [-0.09, 2.87, 42.9], [3.09, 3.5, 42.45], [1.71, 3.1, 41.71], [-3.18, 2.48, 41.32], [-0.69, 3.15, 40.9], [-2.08, 2.75, 40.17], [1.1, 3.38, 39.72], [1.0, 1.35, 39.28], [-1.95, 1.4, 39.28], [2.64, 3.24, 38.17], [-0.31, 3.28, 38.17], [-0.41, 1.26, 37.73], [-0.91, 4.49, 37.28], [-2.3, 4.09, 36.54], [0.19, 4.76, 36.14], [-1.01, 1.53, 35.73], [1.29, 5.03, 34.99], [0.79, 1.76, 34.54], [-2.99, 2.35, 34.13], [1.43, 3.69, 34.12], [-1.35, 4.19, 33.1], [-0.57, 1.66, 32.95], [2.97, 3.51, 32.52], [-1.17, 2.92, 32.11], [-2.56, 2.44, 31.41], [-0.12, 3.43, 31.02], [2.41, 3.54, 30.51], [0.94, 3.35, 29.76], [-3.32, 2.62, 29.5], [0.78, 4.7, 28.88], [0.81, 1.89, 29.09], [-7.48, 8.0, 48.36], [3.56, 3.9, 48.6], [-7.09, 9.89, 47.89], [-7.6, 6.53, 47.7], [-5.36, 10.24, 46.89], [-6.48, 6.44, 46.51], [-7.78, 10.02, 46.01], [-9.18, 9.53, 45.34], [-5.94, 10.23, 44.87], [-6.12, 8.17, 44.52], [-9.02, 8.24, 44.37], [-8.1, 6.15, 43.34], [-7.36, 10.1, 43.34], [-7.47, 8.08, 42.9], [-4.28, 8.71, 42.45], [-5.67, 8.31, 41.71], [-10.55, 7.68, 41.32], [-8.07, 8.35, 40.9], [-9.46, 7.95, 40.17], [-6.27, 8.58, 39.72], [-6.38, 6.55, 39.28], [-9.32, 6.6, 39.28], [-4.73, 8.44, 38.17], [-7.68, 8.48, 38.17], [-7.78, 6.46, 37.73], [-8.28, 9.69, 37.28], [1.39, 1.49, 36.54], [-7.18, 9.97, 36.14], [-8.39, 6.74, 35.73], [-6.09, 10.24, 34.99], [-6.59, 6.96, 34.54], [-10.38, 7.54, 34.11], [-5.95, 8.89, 34.12], [-8.74, 9.4, 33.07], [-7.96, 6.87, 32.95], [-4.4, 8.69, 32.59], [-8.6, 8.1, 32.1], [-9.98, 7.63, 31.4], [-7.6, 8.58, 30.94], [-5.03, 8.69, 30.64], [-6.45, 8.48, 29.8], [-10.64, 7.76, 29.4], [-6.5, 9.79, 28.87], [-6.51, 7.0, 29.16], [-3.79, 5.4, 48.36], [-3.81, 9.1, 48.6], [-3.41, 7.29, 47.89], [-3.92, 3.93, 47.7], [-1.67, 7.64, 46.89], [-2.79, 3.84, 46.51], [-4.09, 7.41, 46.01], [-5.49, 6.92, 45.34], [-2.26, 7.63, 44.87], [-2.43, 5.57, 44.52], [-5.33, 5.64, 44.37], [-4.41, 3.55, 43.34], [-3.67, 7.5, 43.34], [-3.78, 5.47, 42.9], [-0.59, 6.11, 42.45], [-1.98, 5.7, 41.71], [-6.86, 5.08, 41.32], [-4.38, 5.75, 40.9], [-5.77, 5.35, 40.17], [-2.58, 5.98, 39.72], [-2.69, 3.95, 39.28], [-5.64, 4.0, 39.28], [-1.05, 5.84, 38.17], [-3.99, 5.88, 38.17], [-4.1, 3.86, 37.73], [-4.6, 7.09, 37.28], [-5.99, 6.69, 36.54], [-3.49, 7.37, 36.14], [-4.7, 4.14, 35.73], [-2.4, 7.63, 34.99], [-2.9, 4.36, 34.54], [-6.69, 4.94, 34.12], [-2.24, 6.28, 34.13], [-5.05, 6.79, 33.17], [-4.26, 4.26, 32.95], [-0.68, 6.1, 32.59], [-4.88, 5.53, 32.15], [-6.26, 5.08, 31.43], [-3.82, 6.13, 31.11], [-1.27, 6.15, 30.65], [-2.73, 5.97, 29.91], [-7.05, 5.15, 29.53], [-2.79, 7.27, 28.97], [-2.87, 4.52, 29.27]], "relaxed_positions_A": [[-6.45, 7.92, 7.4], [-6.45, 8.09, 9.05], [-6.46, 9.82, 9.27], [-4.61, 7.79, 9.59], [-10.14, 7.8, 11.43], [-4.61, 9.68, 11.73], [-8.3, 7.51, 11.96], [-8.3, 7.67, 13.62], [-6.45, 9.62, 14.22], [-6.45, 9.45, 15.88], [-10.14, 7.72, 16.11], [-4.61, 9.75, 16.41], [-6.45, 9.75, 18.23], [-4.61, 7.89, 18.54], [-8.3, 6.15, 18.76], [-8.3, 5.99, 20.43], [-6.45, 7.94, 21.03], [-6.44, 8.1, 22.69], [-6.41, 9.83, 22.91], [-4.6, 7.77, 23.26], [-10.14, 7.81, 24.97], [-4.59, 9.7, 25.28], [-8.3, 7.51, 25.55], [-8.48, 7.67, 27.2], [-2.77, 4.01, 7.4], [-2.77, 4.18, 9.05], [-2.77, 5.92, 9.27], [-0.93, 3.89, 9.59], [-2.77, 7.8, 11.43], [-0.93, 5.78, 11.73], [-4.61, 3.61, 11.96], [-4.61, 3.77, 13.62], [-2.77, 5.72, 14.22], [-2.77, 5.55, 15.88], [-2.77, 7.72, 16.11], [-0.92, 5.85, 16.41], [-2.77, 5.85, 18.23], [-0.92, 3.98, 18.54], [-0.92, 6.15, 18.76], [-0.92, 5.99, 20.43], [-2.77, 4.04, 21.03], [-2.77, 4.2, 22.69], [-2.76, 5.93, 22.92], [-0.92, 3.89, 23.2], [-2.74, 7.78, 25.12], [-0.93, 5.72, 25.23], [-4.58, 3.53, 25.59], [-4.38, 3.44, 27.25], [-2.77, 7.92, 7.4], [-2.77, 8.09, 9.05], [-6.46, 5.92, 9.27], [-4.61, 3.89, 9.59], [-6.46, 7.8, 11.43], [-4.61, 5.78, 11.73], [-4.61, 7.51, 11.96], [-4.61, 7.67, 13.62], [-6.45, 5.72, 14.22], [-6.45, 5.55, 15.88], [-6.45, 7.72, 16.11], [-4.61, 5.85, 16.41], [-6.45, 5.85, 18.23], [-4.61, 3.98, 18.54], [-4.61, 6.15, 18.76], [-4.61, 5.99, 20.43], [-2.77, 7.94, 21.03], [-2.76, 8.09, 22.69], [-6.47, 5.92, 22.92], [-4.62, 3.92, 23.22], [-6.45, 7.81, 25.05], [-4.62, 5.76, 25.61], [-4.61, 7.52, 25.61], [-4.65, 7.94, 27.22], [-10.14, 7.92, 7.4], [-10.14, 8.09, 9.05], [0.92, 2.02, 9.27], [-8.3, 7.79, 9.59], [0.92, 3.9, 11.43], [-8.3, 9.68, 11.73], [2.76, 3.61, 11.96], [2.77, 3.77, 13.62], [0.92, 1.82, 14.22], [0.92, 1.65, 15.88], [0.92, 3.82, 16.11], [-8.3, 9.75, 16.41], [0.92, 1.95, 18.23], [-8.3, 7.89, 18.54], [-8.3, 10.05, 18.76], [-8.3, 9.89, 20.43], [-10.14, 7.94, 21.03], [-10.14, 8.1, 22.69], [0.91, 2.03, 22.91], [-8.29, 7.84, 23.21], [0.94, 3.89, 25.13], [-8.28, 9.69, 25.39], [2.79, 3.62, 25.59], [2.99, 3.82, 27.25], [0.92, 4.01, 7.4], [0.92, 4.18, 9.05], [-2.77, 2.02, 9.27], [2.76, 3.89, 9.59], [-2.77, 3.9, 11.43], [-0.93, 1.88, 11.73], [-0.92, 3.61, 11.96], [-0.92, 3.77, 13.62], [0.92, 5.72, 14.22], [0.92, 5.55, 15.88], [-2.77, 3.82, 16.11], [-0.92, 1.95, 16.41], [-2.77, 1.95, 18.23], [2.77, 3.98, 18.54], [-0.92, 2.25, 18.76], [-0.92, 2.08, 20.43], [0.92, 4.04, 21.03], [0.92, 4.19, 22.68], [-2.77, 2.02, 22.91], [2.76, 3.88, 23.22], [-2.78, 3.88, 24.99], [-0.92, 1.85, 25.29], [-0.93, 3.57, 25.56], [-1.09, 3.68, 27.21], [-0.11, 2.83, 48.31], [-0.14, 6.53, 48.55], [0.27, 4.72, 47.83], [-0.24, 1.37, 47.64], [2.01, 5.07, 46.83], [0.89, 1.27, 46.46], [-0.41, 4.85, 45.95], [-1.81, 4.36, 45.28], [1.42, 5.06, 44.81], [1.24, 3.0, 44.46], [-1.65, 3.07, 44.31], [-0.74, 0.99, 43.29], [0.01, 4.93, 43.29], [-0.1, 2.91, 42.85], [3.09, 3.54, 42.4], [1.7, 3.14, 41.66], [-3.18, 2.51, 41.26], [-0.7, 3.18, 40.85], [-2.09, 2.78, 40.11], [1.1, 3.41, 39.66], [0.99, 1.39, 39.22], [-1.96, 1.43, 39.22], [2.63, 3.27, 38.11], [-0.31, 3.32, 38.11], [-0.42, 1.29, 37.67], [-0.92, 4.53, 37.22], [-2.31, 4.12, 36.48], [0.18, 4.8, 36.09], [-1.02, 1.57, 35.67], [1.28, 5.07, 34.94], [0.78, 1.8, 34.49], [-3.0, 2.38, 34.06], [1.43, 3.72, 34.04], [-1.35, 4.23, 33.03], [-0.56, 1.7, 32.87], [2.95, 3.55, 32.48], [-1.17, 2.95, 32.04], [-2.56, 2.48, 31.35], [-0.14, 3.46, 30.91], [2.4, 3.56, 30.44], [0.93, 3.38, 29.68], [-3.31, 2.65, 29.47], [0.79, 4.73, 28.79], [0.79, 1.93, 28.99], [-7.48, 8.03, 48.31], [3.55, 3.93, 48.55], [-7.1, 9.93, 47.83], [-7.61, 6.57, 47.64], [-5.37, 10.27, 46.83], [-6.48, 6.48, 46.46], [-7.79, 10.05, 45.95], [-9.19, 9.56, 45.28], [-5.95, 10.26, 44.81], [-6.13, 8.2, 44.46], [-9.03, 8.27, 44.31], [-8.11, 6.19, 43.29], [-7.37, 10.13, 43.29], [-7.47, 8.11, 42.85], [-4.29, 8.74, 42.4], [-5.67, 8.34, 41.66], [-10.56, 7.71, 41.26], [-8.07, 8.38, 40.85], [-9.46, 7.98, 40.11], [-6.28, 8.61, 39.66], [-6.39, 6.59, 39.22], [-9.33, 6.63, 39.22], [-4.74, 8.47, 38.11], [-7.69, 8.52, 38.11], [-7.79, 6.5, 37.67], [-8.29, 9.73, 37.22], [1.38, 1.52, 36.48], [-7.19, 10.0, 36.09], [-8.39, 6.77, 35.67], [-6.1, 10.27, 34.94], [-6.6, 7.0, 34.49], [-10.38, 7.57, 34.04], [-5.95, 8.93, 34.05], [-8.74, 9.44, 32.99], [-7.95, 6.9, 32.86], [-4.42, 8.73, 32.55], [-8.59, 8.13, 32.03], [-9.98, 7.65, 31.33], [-7.62, 8.61, 30.84], [-5.04, 8.71, 30.56], [-6.45, 8.52, 29.71], [-10.64, 7.79, 29.39], [-6.5, 9.83, 28.78], [-6.53, 7.04, 29.04], [-3.8, 5.43, 48.31], [-3.82, 9.13, 48.55], [-3.42, 7.33, 47.83], [-3.92, 3.97, 47.64], [-1.68, 7.67, 46.83], [-2.8, 3.88, 46.46], [-4.1, 7.45, 45.95], [-5.5, 6.96, 45.28], [-2.27, 7.66, 44.81], [-2.44, 5.6, 44.46], [-5.34, 5.67, 44.31], [-4.42, 3.59, 43.29], [-3.68, 7.53, 43.29], [-3.79, 5.51, 42.85], [-0.6, 6.14, 42.4], [-1.99, 5.74, 41.66], [-6.87, 5.11, 41.26], [-4.39, 5.78, 40.85], [-5.78, 5.38, 40.11], [-2.59, 6.01, 39.66], [-2.7, 3.99, 39.22], [-5.65, 4.03, 39.22], [-1.05, 5.87, 38.11], [-4.0, 5.92, 38.11], [-4.11, 3.89, 37.67], [-4.61, 7.13, 37.22], [-5.99, 6.73, 36.48], [-3.5, 7.4, 36.09], [-4.71, 4.17, 35.67], [-2.41, 7.67, 34.94], [-2.91, 4.4, 34.49], [-6.7, 4.97, 34.05], [-2.25, 6.32, 34.05], [-5.04, 6.83, 33.08], [-4.25, 4.3, 32.88], [-0.71, 6.13, 32.54], [-4.88, 5.56, 32.08], [-6.27, 5.1, 31.37], [-3.86, 6.12, 30.97], [-1.29, 6.17, 30.56], [-2.74, 5.99, 29.8], [-7.03, 5.19, 29.52], [-2.81, 7.31, 28.86], [-2.87, 4.55, 29.13]], "largest_force_eV_per_A": 0.052}, "run_times": ["structure search with the learned potential PET-MAD and D3 (252 atoms): 924 s on 16 vCPUs (AMD EPYC).", "r²SCAN+rVV10 potentials and edges of a bulk crystal in our DFT code, 2 runs (11 to 16 atoms): 5 to 6 s each on 16 vCPUs (AMD EPYC).", "HSE06 band edges of a bulk crystal in our DFT code, 2 runs (11 to 16 atoms): 7 to 13 s each on 16 vCPUs (AMD EPYC, Intel Xeon).", "r²SCAN+rVV10 relaxation of a slab in our DFT code, 3 runs (120 to 252 atoms): 251 to 1,141 s each on 16 vCPUs (AMD EPYC, Intel Xeon).", "r²SCAN+rVV10 single point of a slab in our DFT code, 3 runs (120 to 252 atoms): 46 to 578 s each on 16 vCPUs (AMD EPYC, Intel Xeon)."]}